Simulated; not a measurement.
{"film": "amorphous InGaZnO₄ of low density (5.24 g/cm³)", "defect": "one added O", "series": "Added O atoms in amorphous InGaZnO₄ of low density (5.24 g/cm³), from site to site", "method": "Plane-wave PAW DFT in our DFT code, at the one k-point (¼, ¼, ¼) and at the film's own fixed lattice. r²SCAN found the structures, with the middle of a smooth cutoff at 330 eV in the searches and then at 540 eV. HSE06, DD-PBE0 and HISS are single points at those structures, at 510 eV. DD-PBE0 has 1/ε∞ = 0.307 of exact exchange, by the film's calculated ε∞, and HISS is a double range-separated hybrid. An even number of electrons was relaxed without spin, and then tested for a lower magnetic state in r²SCAN, but in the hybrids only at a peroxide's saddles with a narrow gap. \"HSE06, relaxed\" is no single point, but has each structure converged again in HSE06. At each charge DFT relaxed starting structures about the site. Where a first round of those gave a form of the wanted sort, with an even number of electrons, a learned potential proposed more. The lowest form of that sort was taken, which needn't be the lowest in the cell. Where hops were searched, it then settled, step by step, into any lower minimum that it reaches with its charge kept, either over less than 0.2 eV or, if that minimum is no hop away, by a way no higher than its lowest hop. The film wasn't annealed about it. At −2 the added O is an oxide ion like the rest, and is taken to be the one that is left over when all O are matched to the perfect film's sites by the least movement. At 0 two O are bonded, as a peroxide. The first starts lay within about 3.5 Å of the chosen O, and were followed wherever they relaxed to. The charge −1, which has one hole within 4.2 Å of the added O, was searched from their forms. A single hole counts as trapped if two atoms have at least 0.45 of its spin in r²SCAN, by Hirshfeld's moments. r²SCAN tends to spread a hole, and to distort the film too little about it. It may find none where a hybrid would, and the hybrids' single points may bind one too weakly. That, or a missed form, would make the correlation energy U too low. So a hole was also relaxed in HSE06 directly, with the metals pushed back from one O near the defect, and the spin set there. It began from r²SCAN's lowest minimum, or from the form with no hole, and r²SCAN's starts may include its result. In \"HSE06, relaxed\", levels and comparisons between sites take the lower of the two forms, unless that hole went over 4.2 Å away. Where it's over 0.1 eV the lower, those comparisons leave out the other methods' values that involve this charge, as a film's means always do. They leave out those values in every method where HSE06's hole didn't stay at the defect, and r²SCAN's lies over 0.2 eV above one that spread or went elsewhere. A hop moves the defect by over 1.5 Å, or changes which anions are bonded to each other. It keeps its charge all the way, and in r²SCAN has a barrier back of at least 0.15 eV. Ways on which the charge leaves for a band weren't aimed at, and don't count. An oxide ion often moves by pushing on the next, so any O within 3 Å of it may make that move. But where the spare's own place moves no more than 1.5 Å, it's called a rearrangement, and isn't ranked among the ion's hops. A peroxide's paths were searched without spin, so a lower one on which its two holes part would be missed. A hop's barrier is r²SCAN's highest saddle over the start, with no zero-point energy or correction for images. Where it has several, those within 0.1 eV of that one were tested too, and some lower ones, as where its prefactor is large. So was every saddle at which a peroxide's bond is over 1.6 Å long, or shared with a third O, as the hybrids raise those. Its rate adds the waiting time over any of them that lengthens the wait by a quarter or more in some method. An untested one may still be the slowest. A rate is along that one way, and counts no time in any minimum but the start. A hop's end may fall further. A single hop may be undone, so these aren't the activation energies of diffusion. Climbing-image nudged elastic bands (NEBs) ran towards the likeliest neighbouring minima. A saddle was sought at each hump, and any that converged was relaxed down both sides, until saddles, or NEBs with no hump, joined the two ends, or a few rounds had run. The lowest hops found are given, with each sort of end in turn. Rates are from harmonic transition-state theory with quantum modes and no thermal expansion, times Skodje and Truhlar's tunnelling factor for a parabolic barrier. A prefactor is one saddle's rate divided by exp(−barrier/kT), so it includes the zero-point energy, which the barrier leaves out. Every method's rate has r²SCAN's prefactor, in which any other mode within 15 cm⁻¹ of zero counts as 15. The modes are the whole cell's, at the lower cutoff. Structures and charges are r²SCAN's. A way that was still unjoined after a few rounds of NEBs was dropped, unless those put it under every joined hop, in which case more were run. In, Ga and Zn count as bonded to O, F or N within 2.65, 2.35 and 2.5 Å, and to Cl within 0.35 more. Two anions are bonded within 2.1 Å, or 2.3 with Cl. A metal's count of O leaves out an added O₂. Its bond to O is broken or made if it passes that length by 0.15 Å on both sides.", "film's_making": "The film is modelled by 8 cubic, periodic and stoichiometric cells of 168 atoms, with no surface and no hydrogen of their own. A learned potential cooled each from a melt, at 10 K/ps from 1,900 to 700 K, in a swollen box that it then released, which left it less dense, with wider voids. r²SCAN relaxed the cells to zero pressure, though a cube keeps a shear stress of about 1 GPa, and aged them: it put a vacancy (neutral, and +2) or a proton at each O, or a hydride beside each metal atom, relaxed, undid that and relaxed again, and kept any form that was over 0.04 eV lower with no O–O or metal–metal bond. A wider search can still find lower ones. A sputtered or ALD film isn't made so, and its structure may differ.", "known_errors": "At 14 sites of seven such defects in two compositions, r²SCAN's search was repeated with about twice the starts and paths. Two, of F and Cl in an O's place, found lower starts and hadn't ended. Of the others' 14 lowest barriers, eight stayed within 0.05 eV, and six fell, by 3 to 23%, so a lower hop is often missed. Converged again in cells four times as large, in r²SCAN at the lower cutoff, 13 barriers moved by 0.06 eV (root mean square; 4% of their mean), and one of them by about 20%. Another, which moves 26 atoms, didn't converge there. At the same structures, 94 r²SCAN barriers, none of them O₂'s, differed in VASP by 0.05 eV (root mean square; 4% of their mean), and the oxide ion's by 9%. Against the RPA at the same structures, 131 barriers of F, Cl, N₂ and the oxide ion differed by 8% in r²SCAN, 4% in HSE06, 5% in DD-PBE0 and 14% in HISS (root mean squares, over their mean of 1.3 eV). But 31 of a peroxide were on average 5% under the RPA's in r²SCAN, and 28% over it in HSE06, 33% in DD-PBE0 and 55% in HISS. These defects' prefactors weren't tested, and nor was the harmonic approximation.", "lab_check": "We know of no measured barrier or rate that is surely this defect's, so these values are unchecked.", "cell": {"atoms": "In24 Ga24 Zn24 O96", "side_Å": 13.11, "film's_density_g/cm³": 5.24}, "site": "cell 2, site 87, an O that was chosen at random, apart from its cell's others", "charges": [{"charge": "−2", "start": {"it_is": "an oxide ion", "its_anions": [{"atom": "O", "its_metals_(and_how_many_O_each_has)": "Ga at 1.83 Å (4 O), Ga at 1.93 Å (5 O), Ga at 2.00 Å (5 O), In at 2.33 Å (5 O)", "Bader_charge_e": -1.33}]}, "other_charges'_lowest_forms,_with_electrons_at_the_conduction_edge": {"0": {"away_Å": 6.4, "over_this_start,_with_that_move_but_no_barrier_eV": {"r²SCAN": 1.4, "HSE06": 1.75, "DD-PBE0": 2.77, "HISS": 2.52, "HSE06, relaxed": 1.84}}, "−1": {"away_Å": 0.6, "over_this_start,_with_that_move_but_no_barrier_eV": {"r²SCAN": 0.89, "HSE06": 1.2, "DD-PBE0": 1.69, "HISS": 1.54, "HSE06, relaxed": 1.25}}}, "search": "22 relaxations at neighbouring places, 30 NEBs and 31 saddles, some of which may be the same", "hops": [{"hop": "the spare oxide ion moves on", "the_spare's_place_moves,_whichever_O_takes_it,_by_Å": 1.67, "saddles_on_the_way": 1, "film's_change": {"furthest_move": "O by 1.67 Å", "move_over_0.5_Å": "5 O, 1 Zn and 1 Ga", "bonds_broken": "1 In–O, 2 Ga–O and 1 Zn–O", "bonds_made": "2 Ga–O and 4 Zn–O"}, "saddle": {"its_unstable_mode_moves_most": "O", "moving_O's_metals": "Ga at 1.82 Å (4 O), Ga at 1.85 Å (5 O), In at 2.24 Å (5 O)", "atoms_within_3.5_Å_of_the_moving_O_xyz": "O 0.00 0.00 0.00; Ga 1.22 1.34 0.19; Ga -0.66 -0.43 -1.67; In -0.42 -0.19 2.19; O 1.48 0.72 1.87; O -1.16 1.54 -1.63; Zn 0.72 -2.41 0.38; O -1.06 -2.00 1.28; O 0.12 -2.23 -1.48; O 2.35 0.80 -1.14; O -1.99 1.11 1.55; Ga -2.14 1.88 -0.13; O -2.42 -0.96 -1.34; O 2.74 -1.93 0.39; Ga 3.11 -0.86 -1.11; Zn -2.12 -2.65 -0.33; O -0.06 -0.27 -3.47; O 1.46 3.18 0.02", "imaginary_wavenumber_cm⁻¹": 65}, "end": {"it_is": "an oxide ion", "its_anions": [{"atom": "O", "its_metals_(and_how_many_O_each_has)": "Ga at 1.83 Å (4 O), Ga at 1.98 Å (5 O), Ga at 2.08 Å (5 O), Zn at 2.10 Å (5 O)", "Bader_charge_e": -1.33}]}, "end_over_the_start_eV": {"r²SCAN": 0.09, "HSE06": 0.0, "DD-PBE0": -0.04, "HISS": -0.09, "HSE06, relaxed": 0.0}, "barrier_eV": {"r²SCAN": 0.27, "HSE06": 0.24, "DD-PBE0": 0.22, "HISS": 0.16, "HSE06, relaxed": 0.25}, "barrier's_range_across_methods": {"eV": 0.11, "percent_of_their_mean": 48}, "zero-point_change_eV": 0.01, "rates": {"100 °C": {"prefactor_THz": 3.0, "log10_of_the_rate_per_second": {"r²SCAN": 8.8, "HSE06": 9.2, "DD-PBE0": 9.5, "HISS": 10.3, "HSE06, relaxed": 9.1}, "range_in_decades": 1.5}, "250 °C": {"prefactor_THz": 3.3, "log10_of_the_rate_per_second": {"r²SCAN": 9.9, "HSE06": 10.2, "DD-PBE0": 10.4, "HISS": 10.9, "HSE06, relaxed": 10.1}, "range_in_decades": 1.1}, "400 °C": {"prefactor_THz": 3.5, "log10_of_the_rate_per_second": {"r²SCAN": 10.5, "HSE06": 10.7, "DD-PBE0": 10.9, "HISS": 11.3, "HSE06, relaxed": 10.7}, "range_in_decades": 0.8}}}, {"hop": "the spare oxide ion moves on", "the_spare's_place_moves,_whichever_O_takes_it,_by_Å": 4.52, "saddles_on_the_way": 1, "film's_change": {"furthest_move": "O by 1.81 Å", "move_over_0.5_Å": "7 O, 1 Ga, 1 In and 2 Zn", "bonds_broken": "4 In–O, 3 Ga–O and 2 Zn–O", "bonds_made": "4 In–O, 3 Ga–O and 2 Zn–O"}, "saddle": {"its_unstable_mode_moves_most": "O", "moving_O's_metals": "Ga at 1.84 Å (5 O), Ga at 1.85 Å (5 O), Ga at 1.87 Å (5 O)", "atoms_within_3.5_Å_of_the_moving_O_xyz": "O 0.00 0.00 0.00; Ga 0.33 1.75 -0.46; Ga 0.52 -1.44 1.05; Ga -0.41 -0.97 -1.54; O -0.06 1.00 -2.26; O 0.61 -0.02 2.43; O 0.78 -2.35 -0.81; O -1.19 -2.01 1.51; O 2.23 1.69 -1.01; O -2.04 -1.74 -1.38; O -1.55 2.51 -0.67; Ga -0.90 0.91 2.88; O 0.55 3.07 0.80; In 1.95 0.32 -2.76", "imaginary_wavenumber_cm⁻¹": 46}, "end": {"it_is": "an oxide ion", "its_anions": [{"atom": "O", "its_metals_(and_how_many_O_each_has)": "Ga at 1.86 Å (4 O), Ga at 1.95 Å (5 O), In at 2.14 Å (5 O)", "Bader_charge_e": -1.32}]}, "end_over_the_start_eV": {"r²SCAN": -0.06, "HSE06": -0.14, "DD-PBE0": -0.15, "HISS": -0.22, "HSE06, relaxed": -0.14}, "barrier_eV": {"r²SCAN": 0.31, "HSE06": 0.2, "DD-PBE0": 0.2, "HISS": 0.15, "HSE06, relaxed": 0.2}, "barrier's_range_across_methods": {"eV": 0.16, "percent_of_their_mean": 75}, "zero-point_change_eV": -0.01, "rates": {"100 °C": {"prefactor_THz": 16.0, "log10_of_the_rate_per_second": {"r²SCAN": 9.0, "HSE06": 10.5, "DD-PBE0": 10.5, "HISS": 11.2, "HSE06, relaxed": 10.5}, "range_in_decades": 2.2}, "250 °C": {"prefactor_THz": 16.0, "log10_of_the_rate_per_second": {"r²SCAN": 10.2, "HSE06": 11.3, "DD-PBE0": 11.3, "HISS": 11.8, "HSE06, relaxed": 11.3}, "range_in_decades": 1.5}, "400 °C": {"prefactor_THz": 17.0, "log10_of_the_rate_per_second": {"r²SCAN": 10.9, "HSE06": 11.7, "DD-PBE0": 11.7, "HISS": 12.1, "HSE06, relaxed": 11.7}, "range_in_decades": 1.2}}}], "barriers_of_the_other_hops_that_were_found,_in_r²SCAN_at_the_lower_cutoff_eV": [0.55], "notes": ["r²SCAN's search also met a minimum 0.56 eV under the start, with the defect 6.5 Å away and 24 of the atoms moved by over 0.5 Å. That may be a gain of the film's own."]}, {"charge": "0", "start": {"it_is": "a peroxide ion", "bonds": ["O–O at 1.492 Å"], "its_anions": [{"atom": "O", "its_metals_(and_how_many_O_each_has)": "Ga at 1.93 Å (5 O), In at 2.28 Å (6 O)", "Bader_charge_e": -0.73}, {"atom": "O", "its_metals_(and_how_many_O_each_has)": "Zn at 1.96 Å (4 O), In at 2.22 Å (6 O)", "Bader_charge_e": -0.67}]}, "other_charges'_lowest_forms,_with_electrons_at_the_conduction_edge": {"−1": {"away_Å": 6.0, "over_this_start,_with_that_move_but_no_barrier_eV": {"r²SCAN": -0.5, "HSE06": -0.55, "DD-PBE0": -1.08, "HISS": -0.98, "HSE06, relaxed": -0.59}}, "−2": {"away_Å": 6.4, "over_this_start,_with_that_move_but_no_barrier_eV": {"r²SCAN": -1.4, "HSE06": -1.75, "DD-PBE0": -2.77, "HISS": -2.52, "HSE06, relaxed": -1.84}}}, "search": "36 relaxations at neighbouring places, 19 NEBs and 26 saddles, some of which may be the same", "hops": [{"hop": "the O–O bond passes to another pair of O", "saddles_on_the_way": 2, "film's_change": {"furthest_move": "O by 2.73 Å", "move_over_0.5_Å": "4 O and 1 Zn", "bonds_broken": "1 In–O and 3 Zn–O", "bonds_made": "1 In–O, 1 Ga–O and 2 Zn–O"}, "saddle": {"its_unstable_mode_moves_most": "O", "bonds": ["O–O at 1.887 Å", "O–O at 2.049 Å"], "its_anions": [{"atom": "O", "its_metals_(and_how_many_O_each_has)": "Ga at 1.93 Å (5 O), Ga at 1.95 Å (5 O), In at 2.28 Å (6 O)", "Bader_charge_e": -1.0}, {"atom": "O", "its_metals_(and_how_many_O_each_has)": "Ga at 1.88 Å (5 O), Zn at 2.16 Å (6 O), In at 2.20 Å (6 O)", "Bader_charge_e": -1.12}, {"atom": "O", "its_metals_(and_how_many_O_each_has)": "Ga at 1.91 Å (5 O), Zn at 2.43 Å (6 O), In at 2.44 Å (6 O)", "Bader_charge_e": -0.69}], "moving_O's_metals": "Ga at 1.91 Å (5 O), Zn at 2.43 Å (6 O), In at 2.44 Å (6 O)", "atoms_within_3.5_Å_of_the_moving_O_xyz": "O 0.00 0.00 0.00; O 0.90 -1.56 0.57; Ga 1.91 0.00 0.08; O -0.77 1.79 -0.63; Zn -2.37 0.51 0.06; In -0.74 -2.15 -0.90; O -2.11 -0.68 -1.57; O 2.18 1.86 0.19; Ga -0.12 -2.02 2.17; Ga 0.63 2.97 -0.21; O 2.73 -0.71 -1.42; O -1.40 -2.69 0.92; O 0.46 1.09 -3.09; Zn -1.36 0.37 -3.04; O -2.42 1.49 1.84", "imaginary_wavenumber_cm⁻¹": 287}, "end": {"it_is": "a peroxide ion", "bonds": ["O–O at 1.544 Å"], "its_anions": [{"atom": "O", "its_metals_(and_how_many_O_each_has)": "Ga at 2.03 Å (5 O), In at 2.36 Å (6 O)", "Bader_charge_e": -0.71}, {"atom": "O", "its_metals_(and_how_many_O_each_has)": "Ga at 1.83 Å (4 O), In at 2.39 Å (6 O)", "Bader_charge_e": -0.76}]}, "end_over_the_start_eV": {"r²SCAN": 0.46, "HSE06": 0.4, "DD-PBE0": 0.36, "HISS": 0.33, "HSE06, relaxed": 0.3}, "barrier_eV": {"r²SCAN": 0.91, "HSE06": 1.24, "DD-PBE0": 1.33, "HISS": 1.52, "HSE06, relaxed": 1.24}, "barrier's_range_across_methods": {"eV": 0.62, "percent_of_their_mean": 49}, "zero-point_change_eV": -0.04, "rates": {"100 °C": {"prefactor_THz": 33.0, "log10_of_the_rate_per_second": {"r²SCAN": 1.3, "HSE06": -3.3, "DD-PBE0": -4.5, "HISS": -7.1, "HSE06, relaxed": -3.3}, "range_in_decades": 8.3}, "250 °C": {"prefactor_THz": 29.0, "log10_of_the_rate_per_second": {"r²SCAN": 4.7, "HSE06": 1.5, "DD-PBE0": 0.6, "HISS": -1.2, "HSE06, relaxed": 1.5}, "range_in_decades": 5.9}, "400 °C": {"prefactor_THz": 27.0, "log10_of_the_rate_per_second": {"r²SCAN": 6.6, "HSE06": 4.1, "DD-PBE0": 3.4, "HISS": 2.0, "HSE06, relaxed": 4.1}, "range_in_decades": 4.6}}}], "barriers_of_the_other_hops_that_were_found,_in_r²SCAN_at_the_lower_cutoff_eV": [0.97, 1.49, 1.93, 2.22, 2.46], "notes": ["r²SCAN's search also met a minimum 0.37 eV under the start, with the defect 3.5 Å away and 5 of the atoms moved by over 0.5 Å.", "In r²SCAN, HSE06, DD-PBE0, HISS and relaxed HSE06, another charge's lowest form lies under the top of every hop that was found, so it may sooner change its charge in a film that has free electrons. Doing so in place may take more."]}], "note_on_the_runs": "A run of rough relaxations has up to four, with the time of all and the steps of the longest.", "run_times": ["rough r²SCAN relaxations of a search, in our DFT code, 15 runs (169 atoms): 282 to 3,036 s each on 4 vCPUs (AMD EPYC, Intel Xeon).", "rough r²SCAN bands, with their saddles and descents, in our DFT code, 49 runs (169 atoms): 220 to 12,824 s each on 4 vCPUs (AMD EPYC, AMD EPYC 9755, Intel Xeon).", "r²SCAN saddle search and single point, in our DFT code, 3 runs (169 atoms): 618 to 651 s each on 8 vCPUs (Intel Xeon).", "single points in HSE06, DD-PBE0, HISS, with the search for lower states, in our DFT code, 6 runs (169 atoms): 39 to 69 s each on one H100.", "HSE06 saddle search and single point, in our DFT code, 3 runs (169 atoms): 30 to 33 s each on one H100.", "r²SCAN relaxation and single point, in our DFT code, 3 runs (169 atoms): 401 to 764 s each on 8 vCPUs (Intel Xeon).", "HSE06 relaxation and single point, in our DFT code, 3 runs (169 atoms): 22 to 24 s each on one H100.", "the whole cell's rough r²SCAN force constants, by finite differences, in our DFT code, 5 runs (169 atoms): 184 to 187 s each on one H100."]}